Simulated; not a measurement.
{"film": "amorphous InGaZnO₄ (cooled at 270 K/ps)", "defect": "one F in place of an O", "series": "F atoms in place of O in amorphous InGaZnO₄ (cooled at 270 K/ps), from site to site", "method": "Plane-wave PAW DFT in our DFT code, at the one k-point (¼, ¼, ¼) and at the film's own fixed lattice. r²SCAN found the structures, with the middle of a smooth cutoff at 330 eV in the searches and then at 540 eV. HSE06, DD-PBE0 and HISS are single points at those structures, at 510 eV. DD-PBE0 has 1/ε∞ = 0.279 of exact exchange, by the film's calculated ε∞, and HISS is a double range-separated hybrid. An even number of electrons was relaxed without spin, and then tested for a lower magnetic state in r²SCAN, but not in the hybrids. \"HSE06, relaxed\" is no single point, but has each structure converged again in HSE06. At each charge DFT relaxed starting structures about the site. Where a first round of those gave a form of the wanted sort, with an even number of electrons, a learned potential proposed more. The lowest form of that sort was taken, which needn't be the lowest in the cell. Where hops were searched, it then settled, step by step, into any lower minimum that it reaches with its charge kept, either over less than 0.2 eV or, if that minimum is no hop away, by a way no higher than its lowest hop. The film wasn't annealed about it. At +1 it's the ion F⁻ at the chosen O's site, or within 2.5 Å of it. At −1, r²SCAN searched for a form that traps two further electrons on metals, of which one lies within 4.2 Å of that site or of the ion. Where there is none, or the level (+1/−1) lies over the conduction edge, it's a shallow donor as far as this search shows, and any such trap is at most metastable. Its starts had the ion at or beside its site, so that form and level are for an ion that has had no time to diffuse away. Parting into a neutral vacancy and a distant ion is often lower, and is estimated apart, where both were calculated. That adds the vacancy's formation energy to that of the added ion that is its cell's lowest in r²SCAN, with no interaction or barrier. Charge 0 wasn't searched, since all three traps of one electron that we tested gave it to the band in a larger cell. A hop moves the defect by over 1.5 Å, or changes which anions are bonded to each other. It keeps its charge all the way, and in r²SCAN has a barrier back of at least 0.15 eV. Ways on which the charge leaves for a band weren't aimed at, and don't count. A move of under 2.5 Å counts only if the ion both loses a metal and gains one. Changing places with an O was hardly searched. A hop may only cross the void that it's in, and leaving that can take several times as much, so the lowest doesn't show how mobile it is. Its hops were aimed at places between the film's atoms. Most leave its own site vacant, though an O may move in. Those by way of a second vacancy, which may be far lower, weren't searched. A hop's barrier is r²SCAN's highest saddle over the start, with no zero-point energy or correction for images. Where it has several, those within 0.1 eV of that one were tested too, and some lower ones, as where its prefactor is large. Its rate adds the waiting time over any of them that lengthens the wait by a quarter or more in some method. An untested one may still be the slowest. A rate is along that one way, and counts no time in any minimum but the start. A hop's end may fall further. A single hop may be undone, so these aren't the activation energies of diffusion. Climbing-image nudged elastic bands (NEBs) ran towards the likeliest neighbouring minima. A saddle was sought at each hump, and any that converged was relaxed down both sides, until saddles, or NEBs with no hump, joined the two ends, or a few rounds had run. The lowest hops found are given, with each sort of end in turn. Rates are from harmonic transition-state theory with quantum modes and no thermal expansion, times Skodje and Truhlar's tunnelling factor for a parabolic barrier. A prefactor is one saddle's rate divided by exp(−barrier/kT), so it includes the zero-point energy, which the barrier leaves out. Every method's rate has r²SCAN's prefactor, in which any other mode within 15 cm⁻¹ of zero counts as 15. The modes are the whole cell's, at the lower cutoff. Structures and charges are r²SCAN's. A way that was still unjoined after a few rounds of NEBs was dropped, unless those put it under every joined hop, in which case more were run. In, Ga and Zn count as bonded to O, F or N within 2.65, 2.35 and 2.5 Å, and to Cl within 0.35 more. Two anions are bonded within 2.1 Å, or 2.3 with Cl. A metal's count of O leaves out an added O₂. Its bond to O is broken or made if it passes that length by 0.15 Å on both sides.", "film's_making": "The film is modelled by 8 cubic, periodic and stoichiometric cells of 168 atoms, with no surface and no hydrogen of their own. A learned potential cooled each from a melt, at 270 K/ps from 1,900 to 700 K, at no pressure. r²SCAN relaxed the cells to zero pressure, though a cube keeps a shear stress of about 1 GPa, and aged them: it put a vacancy (neutral, and +2) or a proton at each O, or a hydride beside each metal atom, relaxed, undid that and relaxed again, and kept any form that was over 0.04 eV lower with no O–O or metal–metal bond. A wider search can still find lower ones. A sputtered or ALD film isn't made so, and its structure may differ.", "known_errors": "At 14 sites of seven such defects in two compositions, r²SCAN's search was repeated with about twice the starts and paths. Two, of F and Cl in an O's place, found lower starts and hadn't ended. Of the others' 14 lowest barriers, eight stayed within 0.05 eV, and six fell, by 3 to 23%, so a lower hop is often missed. Converged again in cells four times as large, in r²SCAN at the lower cutoff, 13 barriers moved by 0.06 eV (root mean square; 4% of their mean), and one of them by about 20%. Another, which moves 26 atoms, didn't converge there. At the same structures, 94 r²SCAN barriers, none of them O₂'s, differed in VASP by 0.05 eV (root mean square; 4% of their mean), and the oxide ion's by 9%. Against the RPA at the same structures, 131 barriers of F, Cl, N₂ and the oxide ion differed by 8% in r²SCAN, 4% in HSE06, 5% in DD-PBE0 and 14% in HISS (root mean squares, over their mean of 1.3 eV). These defects' prefactors weren't tested, and nor was the harmonic approximation.", "lab_check": "We know of no measured barrier or rate that is surely this defect's, so these values are unchecked.", "cell": {"atoms": "In24 Ga24 Zn24 O96", "side_Å": 13.05, "film's_density_g/cm³": 5.75}, "site": "cell 2, site 133 (InGaZn2), an O that was chosen at random, apart from its cell's others, though its defect then led to a lower form of the cell", "charges": [{"charge": "+1", "start": {"it_is": "a fluoride ion", "its_anions": [{"atom": "F", "its_metals_(and_how_many_O_each_has)": "Zn at 2.00 Å (3 O), Zn at 2.02 Å (3 O)", "Bader_charge_e": -0.81}]}, "search": "18 relaxations at neighbouring places, 20 NEBs and 22 saddles, some of which may be the same", "hops": [{"hop": "F moves to another place", "its_move_Å": 5.48, "its_metals": {"kept": "none", "lost": "Zn2", "gained": "In2Zn2"}, "from_its_site_at_the_start_and_the_end_Å": [0.4, 5.9], "an_O_ends_within_1_Å_of_where_it_was": false, "saddles_on_the_way": 2, "film's_change": {"furthest_move": "F by 5.48 Å", "move_over_0.5_Å": "1 F, 1 Zn and 3 O", "bonds_broken": "1 In–O, 1 Ga–O and 1 Zn–O", "bonds_made": "1 In–O and 2 Zn–O"}, "saddle": {"its_unstable_mode_moves_most": "F", "its_anions": [{"atom": "F", "its_metals_(and_how_many_O_each_has)": "In at 2.14 Å (5 O), In at 2.38 Å (6 O)", "Bader_charge_e": -0.8}], "atoms_within_3.5_Å_of_the_moving_F_xyz": "F 0.00 0.00 0.00; In 0.15 1.15 -1.79; O -1.13 0.42 2.02; In 0.31 2.09 1.11; O -0.03 -1.12 -2.14; O 1.87 1.58 -0.40; Zn 1.62 -1.61 -1.12; O 0.00 -2.50 0.51; O -1.32 2.15 -0.49; Zn -0.89 -1.52 1.92; Zn -2.37 0.93 0.60; Zn -1.16 -2.23 -0.94; O 2.87 -1.21 0.29; Ga 2.99 0.53 0.96", "imaginary_wavenumber_cm⁻¹": 79}, "end": {"it_is": "a fluoride ion", "its_anions": [{"atom": "F", "its_metals_(and_how_many_O_each_has)": "Zn at 2.17 Å (4 O), In at 2.23 Å (5 O), In at 2.31 Å (5 O), Zn at 2.45 Å (4 O)", "Bader_charge_e": -0.81}]}, "end_over_the_start_eV": {"r²SCAN": 0.32, "HSE06": 0.45, "DD-PBE0": 0.46, "HISS": 0.55, "HSE06, relaxed": 0.43}, "barrier_eV": {"r²SCAN": 1.78, "HSE06": 1.82, "DD-PBE0": 1.81, "HISS": 1.79, "HSE06, relaxed": 1.8}, "barrier's_range_across_methods": {"eV": 0.04, "percent_of_their_mean": 2}, "zero-point_change_eV": 0.03, "rates": {"100 °C": {"prefactor_THz": 2.1, "log10_of_the_rate_per_second": {"r²SCAN": -11.8, "HSE06": -12.3, "DD-PBE0": -12.1, "HISS": -11.8, "HSE06, relaxed": -12.0}, "range_in_decades": 0.5}, "250 °C": {"prefactor_THz": 2.6, "log10_of_the_rate_per_second": {"r²SCAN": -4.8, "HSE06": -5.1, "DD-PBE0": -5.0, "HISS": -4.8, "HSE06, relaxed": -4.9}, "range_in_decades": 0.4}, "400 °C": {"prefactor_THz": 2.8, "log10_of_the_rate_per_second": {"r²SCAN": -0.9, "HSE06": -1.2, "DD-PBE0": -1.1, "HISS": -0.9, "HSE06, relaxed": -1.0}, "range_in_decades": 0.3}}}], "barriers_of_the_other_hops_that_were_found,_in_r²SCAN_at_the_lower_cutoff_eV": [1.78, 2.2, 2.58], "notes": ["r²SCAN's search also met a minimum 0.15 eV under the start, with the defect 0.6 Å away and 8 of the atoms moved by over 0.5 Å."]}], "note_on_the_runs": "A run of rough relaxations has up to four, with the time of all and the steps of the longest.", "run_times": ["rough r²SCAN relaxations of a search, in our DFT code, 25 runs (168 atoms): 362 to 1,492 s each on 4 vCPUs (AMD EPYC, Intel Xeon).", "rough r²SCAN bands, with their saddles and descents, in our DFT code, 74 runs (168 atoms): 238 to 15,715 s each on 4 vCPUs (AMD EPYC, Intel Xeon).", "r²SCAN saddle search and single point, in our DFT code (168 atoms): 437 s on 8 vCPUs (Intel Xeon).", "single points in HSE06, DD-PBE0, HISS, with the search for lower states, in our DFT code, 2 runs (168 atoms): 42 to 44 s each on one H100.", "HSE06 saddle search and single point, in our DFT code (168 atoms): 39 s on one H100.", "r²SCAN relaxation and single point, in our DFT code (168 atoms): 188 s on 8 vCPUs (AMD EPYC).", "HSE06 relaxation and single point, in our DFT code (168 atoms): 23 s on one H100.", "the whole cell's rough r²SCAN force constants, by finite differences, in our DFT code, 2 runs (168 atoms): 215 to 230 s each on one H100."]}